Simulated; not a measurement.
{"series": "Adsorption of compounds of Ta on bare hexagonal La₂O₃(0001)", "what_changes": "the ligands", "about": "These values are gathered from the members' own records, and the series may have further members that aren't given here. A pair of members is compared in the methods that have both. The methods disagree on it if two put it in opposite orders, each by more than any stated margin, and it's otherwise too close to tell if one is within that margin. Signs are counted likewise. A percentage is null where the mean size is within the margin. Agreement between methods doesn't show that they're right.", "quantities": [{"quantity": "adsorption energy, in eV", "methods_and_checks": ["Plane-wave PAW DFT, with one adsorbate in a periodic slab's cell. A learned potential proposed the poses, r²SCAN+rVV10 relaxed the best, and the other functionals took its lowest structure, which they relaxed again on metals and left as it was elsewhere, so another form may be lower in them. Each value is for the lowest structure found in which the adsorbate stays whole, counted from the clean slab and the free adsorbate, and is negative for binding. A member that reacted in every start, or in effect in its lowest structure, is missing. Reactions weren't searched for and no barrier was calculated, so a member with no remark on a lower product may be only metastable too. Members can also differ in their cell, as each one's coverage shows, and unlike surfaces in their slab's thickness and in how fully they're ended."], "members": [{"member": "TaCl5", "note": "0.8 per nm²; Ta bonded to the surface's O at 1.88 Å; its class is unchecked against measurements", "r²SCAN+rVV10": -3.42, "rev-vdW-DF2": -2.89, "RPBE-D3": -2.54, "HSE06-D3": -3.92, "ωB97M-V": -3.55}, {"member": "Ta(NMe2)5", "note": "0.8 per nm²; Ta bonded to the surface's O at 2.00 Å; its class is unchecked against measurements", "r²SCAN+rVV10": -1.39, "rev-vdW-DF2": -0.85, "RPBE-D3": -0.74, "HSE06-D3": -1.91, "ωB97M-V": -1.49}, {"member": "Ta(NtBu)(NEt2)3", "note": "0.6 per nm²; Ta bonded to the surface's O at 2.00 Å; its class is unchecked against measurements", "r²SCAN+rVV10": -1.9, "rev-vdW-DF2": -1.26, "RPBE-D3": -1.12, "HSE06-D3": -2.5, "ωB97M-V": -1.99}], "agreement": {"margin": 0.05, "all methods": {"on_each_member's_sign": {"agree": 3, "disagree": 0}, "on_each_pair's_order": {"agree": 3, "disagree": 0}}, "rev-vdW-DF2 against r²SCAN+rVV10": {"on_each_member's_sign": {"agree": 3, "disagree": 0}, "on_each_pair's_order": {"agree": 3, "disagree": 0}, "mean_difference": 0.57, "mean_absolute_difference_as_percent_of_the_mean_size": 25.5, "mean_absolute_difference_in_changes_between_members_as_percent_of_their_mean_size": 5.4}, "RPBE-D3 against r²SCAN+rVV10": {"on_each_member's_sign": {"agree": 3, "disagree": 0}, "on_each_pair's_order": {"agree": 3, "disagree": 0}, "mean_difference": 0.77, "mean_absolute_difference_as_percent_of_the_mean_size": 34.4, "mean_absolute_difference_in_changes_between_members_as_percent_of_their_mean_size": 11.3}, "HSE06-D3 against r²SCAN+rVV10": {"on_each_member's_sign": {"agree": 3, "disagree": 0}, "on_each_pair's_order": {"agree": 3, "disagree": 0}, "mean_difference": -0.54, "mean_absolute_difference_as_percent_of_the_mean_size": 24.1, "mean_absolute_difference_in_changes_between_members_as_percent_of_their_mean_size": 4.9}, "ωB97M-V against r²SCAN+rVV10": {"on_each_member's_sign": {"agree": 3, "disagree": 0}, "on_each_pair's_order": {"agree": 3, "disagree": 0}, "mean_difference": -0.107, "mean_absolute_difference_as_percent_of_the_mean_size": 4.8, "mean_absolute_difference_in_changes_between_members_as_percent_of_their_mean_size": 2.0}}}]}